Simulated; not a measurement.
{"material": "Cmc2₁ Ge₂ON₂(110) on R-3m AgScO₂(0001)", "family": "junctions of semiconductors and insulators", "design": {"substrate": "AgScO2", "film": "Ge2ON2", "fit": 1}, "method": "One abrupt interface between two stoichiometric slabs in vacuum, at 0 K, with the film strained to the substrate. Indices are on the axes of each space group's standard setting. Each crystal was relaxed beforehand in r²SCAN+rVV10 in VASP. The learned potential PET-MAD ranked its faces and endings, and with D3 chose the arrangement, and but for magnetic metals and some other magnets set the film's thinning and inner displacements and each slab's far face, which DFT holds as they are. r²SCAN+rVV10 in our DFT code (PAW, 480 eV, dipole correction) relaxed up to 6 Å on each side of the interface, and the same atoms of each slab alone, for up to three pairs of endings. The values are those of the pair with the highest work of separation less the cost of its two cuts, which is the potential's less what the bare slabs gain in DFT. Band edges are those of the unstrained bulk crystals in HSE06, plus any spin–orbit shift from r²SCAN in VASP, lined up by the atoms' potentials in each slab's middle, and followed to the interface along any field there.", "check_against_measurements": {"summary": "The valence offsets were compared with published measurements on 103 pairs, whatever face was measured, and the conduction offsets on 40, many of them derived from measured gaps. They were 0.91 and 0.93 eV off (root mean square). Half of the valence offsets were within 0.38 eV, but 19 missed by over 1 eV, and the worst by 3.9 eV. Sorted afterwards, those with a face that is said to be made neutral by a partly filled plane, or with a warning of a field, did no better than predicting no change, and those with a gap of over 6 eV were about 1.2 eV off. The work and the dipole are unchecked. About a fifth of the library was added after this comparison: most of its magnets, ordered alloys and semimetals, every crystal of over 24 atoms, and those with Pr, Nd or a noble gas.", "properties": {"valence offset": {"bar": "missed, with a mean error in a change of 0.92 eV, against a bar of 0.35 and 1.76 for predicting no change", "least_change_taken_as_resolved": "0.95 eV"}, "conduction offset": {"bar": "missed, with a mean error in a change of 0.70 eV, against a bar of 0.35 and 1.42 for predicting no change", "least_change_taken_as_resolved": "0.95 eV"}}}, "known_limit": "Our DFT code often warns that a k-mesh, which is shifted off Γ, lacks the crystal's symmetry. For 107 bulk crystals with that warning, the HSE06 gaps were within 0.1 eV of VASP's. Its effect on the slabs is untested.", "warnings": ["Nothing tests how far the two crystals would react in time, or whether this interface could be grown. Other faces, endings or oxygen contents can give very different values."], "caution": "Some of these results are doubtful; see the notes after them.", "substrate": {"formula": "AgScO2", "space_group": "R-3m", "lattice_lengths_A": [3.199, 3.199, 18.572], "face": "(0001)", "cells_in_the_ending": 2, "outer_planes_before_relaxing": "Ag, O₂ at 2.1 Å", "on_the_relaxed_bare_face": "each element's outermost atom lies at a depth of 0.0 Å for Ag, 1.4 Å for O and 2.4 Å for Sc", "hse06_gap_eV": 3.52, "r2scan_rvv10_gap_without_spin_orbit_coupling_eV": 2.52, "spin_orbit_coupling_included": true, "bare_ionisation_energy_eV": 4.56, "bare_electron_affinity_eV": 1.04}, "film": {"formula": "Ge2ON2", "space_group": "Cmc2_1", "lattice_lengths_A": [9.301, 5.747, 5.109], "face": "(110)", "cells_in_the_ending": 1, "outer_planes_before_relaxing": "GeN, O at 0.4 Å, GeN at 1.4 Å, GeN at 1.9 Å", "on_the_relaxed_bare_face": "each element's outermost atom lies at a depth of 0.0 Å for N, 0.4 Å for O and 0.4 Å for Ge", "note": "The lattice lengths are the unstrained crystal's, and the bare levels the strained film's.", "hse06_gap_eV": 4.46, "r2scan_rvv10_gap_without_spin_orbit_coupling_eV": 3.38, "spin_orbit_coupling_included": true, "bare_ionisation_energy_eV": 8.04, "bare_electron_affinity_eV": 3.58}, "fit": "3 cells of Ge₂ON₂(110) on 10 of AgScO₂(0001), with [1-10] along [1-100], in 88.6 Å² and 240 atoms; the film is strained by +4.4% and +1.4% in the plane and −1.3% along its normal", "values": {"valence_offset_eV": -1.71, "conduction_offset_eV": -0.78, "work_of_separation_J_per_m2": 1.31, "shortest_distance_across_A": 1.79, "interface_dipole_eV": 1.77, "alignment": "staggered (type II), with the lower conduction edge in Ge₂ON₂ and the higher valence edge in AgScO₂"}, "standard_errors": {}, "definitions": {"valence_offset_eV": "The film's valence edge less the substrate's.", "conduction_offset_eV": "The film's conduction edge less the substrate's.", "work_of_separation_J_per_m2": "The energy to part the interface into two relaxed slabs, with the film still strained.", "shortest_distance_across_A": "The shortest distance between an atom of the substrate and one of the film.", "interface_dipole_eV": "How far joining raises the film's levels against the substrate's, from where a common vacuum level puts them."}, "search": ["the learned potential PET-MAD, with D3's dispersion, relaxed 32 placings, and has a work of separation of 1.33 J/m² for this one", "AgScO₂(0001) is made neutral by a partly filled outer plane, and ends, before relaxing and in 2 cells of its face, in Ag, O₂ at 2.1 Å", "Ge₂ON₂ ends, before relaxing and in one cell of its face, in GeN, O at 0.4 Å, GeN at 1.4 Å, GeN at 1.9 Å"], "other_endings": [], "bonding": "shortest distance across 1.79 Å (Ge–O, the film's atom first); contacts within 1.17 times their covalent radii and 0.7 Å of both atoms' shortest: Ge–O 1.1 per nm² at 1.79 Å, N–Ag 4.5 per nm² at 2.14–2.44 Å, Ge–Ag 3.4 per nm² at 2.43–2.93 Å", "structure": {"cell_A": [[-4.799, -2.771, 0.0], [7.998, -13.854, 0.0], [0.0, 0.0, 50.4]], "symbols": "Ag O O Sc Sc O O Ag Ag O O Sc Sc O O Ag Ag O O Sc Sc O O Ag Ag O O Sc Sc O O Ag Ag O O Sc Sc O O Ag Ag O O Sc Sc O O Ag Ag O O Sc Sc O O Ag Ag O O Sc Sc O O Ag Ag O O Sc Sc O O Ag Ag O O Sc Sc O O Ag Ag O O Sc Sc O O Ag Ag O O Sc Sc O O Ag Ag O O Sc Sc O O Ag Ag O O Sc Sc O O Ag Ag O O Sc Sc O O Ag N Ge O N Ge Ge N O Ge N N Ge O N Ge Ge N O Ge N N Ge O N Ge Ge N O Ge N N Ge O N Ge Ge N O Ge N N Ge O N Ge Ge N O Ge N N Ge O N Ge Ge N O Ge N N Ge O N Ge Ge N O Ge N N Ge O N Ge Ge N O Ge N N Ge O N Ge Ge N O Ge N N Ge O N Ge Ge N O Ge N N Ge O N Ge Ge N O Ge N N Ge O N Ge Ge N O Ge N", "substrate_atoms": 120, "positions_from_the_learned_potential_A": [[1.7, -11.94, 7.04], [3.19, -11.08, 8.51], [0.01, -11.07, 8.43], [4.78, -10.16, 9.44], [1.62, -10.14, 9.57], [1.57, -12.02, 10.53], [3.22, -9.22, 10.52], [3.2, -9.24, 12.59], [1.6, -12.01, 12.59], [3.2, -9.24, 14.65], [1.6, -12.01, 14.65], [4.8, -8.31, 15.68], [3.2, -11.08, 15.68], [1.6, -10.16, 16.71], [4.8, -10.16, 16.71], [4.8, -10.16, 18.78], [1.6, -10.16, 18.78], [4.85, -10.13, 20.83], [1.61, -10.17, 20.84], [1.61, -11.98, 21.99], [3.22, -9.23, 21.83], [3.25, -11.07, 22.86], [4.77, -8.29, 22.91], [4.54, -10.48, 24.49], [0.1, -9.17, 7.04], [1.59, -8.31, 8.51], [-1.59, -8.3, 8.43], [3.18, -7.39, 9.44], [0.02, -7.37, 9.57], [-0.03, -9.25, 10.53], [1.62, -6.45, 10.52], [1.6, -6.47, 12.59], [0.0, -9.24, 12.59], [1.6, -6.47, 14.65], [-0.0, -9.24, 14.65], [3.2, -5.54, 15.68], [1.6, -8.31, 15.68], [0.0, -7.39, 16.71], [3.2, -7.39, 16.71], [3.2, -7.39, 18.78], [0.0, -7.39, 18.78], [3.24, -7.39, 20.79], [-0.04, -7.37, 20.82], [0.03, -9.24, 21.91], [1.62, -6.46, 21.72], [1.63, -8.26, 22.83], [3.17, -5.57, 22.78], [2.77, -7.26, 24.42], [-1.5, -6.4, 7.04], [-0.01, -5.54, 8.51], [-3.19, -5.53, 8.43], [1.58, -4.62, 9.44], [-1.58, -4.6, 9.57], [-1.63, -6.48, 10.53], [0.02, -3.68, 10.52], [0.0, -3.69, 12.59], [-1.6, -6.47, 12.59], [-0.0, -3.69, 14.65], [-1.6, -6.47, 14.65], [1.6, -2.77, 15.68], [0.0, -5.54, 15.68], [-1.6, -4.62, 16.71], [1.6, -4.62, 16.71], [1.6, -4.62, 18.78], [-1.6, -4.62, 18.78], [1.59, -4.5, 20.85], [-1.71, -4.66, 20.88], [-1.57, -6.53, 21.99], [-0.15, -3.78, 21.75], [0.03, -5.54, 22.78], [-2.93, -5.46, 23.57], [0.71, -5.27, 24.74], [-3.1, -3.63, 7.04], [-1.61, -2.77, 8.51], [3.21, -16.61, 8.43], [-0.02, -1.85, 9.44], [4.82, -15.68, 9.57], [-3.23, -3.71, 10.53], [6.42, -14.76, 10.52], [-1.6, -0.92, 12.59], [-3.2, -3.69, 12.59], [-1.6, -0.92, 14.65], [-3.2, -3.69, 14.65], [0.0, -0.0, 15.68], [-1.6, -2.77, 15.68], [-3.2, -1.85, 16.71], [0.0, -1.85, 16.71], [0.0, -1.85, 18.78], [-3.2, -1.85, 18.78], [0.08, -1.9, 20.87], [-3.2, -1.91, 20.82], [-3.26, -3.63, 22.0], [6.4, -14.77, 21.74], [-1.61, -2.78, 22.82], [7.93, -13.83, 22.83], [-1.03, -1.93, 24.65], [3.3, -14.71, 7.04], [4.79, -13.85, 8.51], [1.61, -13.84, 8.43], [6.38, -12.93, 9.44], [3.22, -12.91, 9.57], [3.17, -14.79, 10.53], [4.82, -11.99, 10.52], [4.8, -12.01, 12.59], [3.2, -14.78, 12.59], [4.8, -12.01, 14.65], [3.2, -14.78, 14.65], [6.4, -11.08, 15.68], [4.8, -13.85, 15.68], [3.2, -12.93, 16.71], [6.4, -12.93, 16.71], [6.4, -12.93, 18.78], [3.2, -12.93, 18.78], [6.42, -12.92, 20.78], [3.18, -12.91, 20.82], [3.22, -14.74, 21.85], [4.79, -12.0, 21.76], [4.85, -13.86, 22.8], [6.42, -11.15, 22.85], [6.28, -12.99, 24.34], [3.75, -8.51, 43.36], [4.29, -10.08, 42.91], [3.25, -11.47, 42.94], [5.9, -10.39, 42.2], [3.96, -7.47, 41.92], [2.0, -11.65, 41.66], [0.96, -10.15, 41.39], [3.13, -8.21, 40.53], [1.52, -8.84, 40.2], [2.95, -12.07, 40.16], [1.71, -9.71, 38.58], [2.33, -11.45, 38.54], [1.08, -12.61, 38.11], [3.74, -11.61, 37.35], [1.81, -8.67, 37.06], [4.67, -10.1, 36.85], [3.6, -8.61, 36.57], [1.0, -9.57, 35.78], [4.16, -7.31, 35.38], [5.61, -10.53, 35.33], [4.36, -8.17, 33.76], [4.99, -9.92, 33.71], [3.73, -11.08, 33.29], [1.59, -12.85, 32.52], [-0.33, -9.91, 32.24], [2.53, -11.34, 32.03], [1.45, -9.85, 31.74], [3.65, -8.04, 30.96], [2.01, -8.55, 30.55], [3.52, -11.74, 30.53], [2.2, -9.43, 28.94], [2.84, -11.17, 28.94], [1.52, -12.32, 28.71], [4.23, -11.34, 27.73], [2.38, -8.36, 27.49], [5.24, -9.83, 27.35], [4.18, -8.32, 27.09], [1.65, -9.33, 26.15], [-0.05, -9.63, 26.2], [1.4, -12.84, 25.85], [6.42, -13.12, 43.36], [-1.05, -0.84, 42.91], [-2.08, -2.23, 42.94], [0.57, -1.16, 42.2], [6.63, -12.08, 41.92], [-3.33, -2.42, 41.66], [3.63, -14.76, 41.39], [5.79, -12.83, 40.53], [4.19, -13.46, 40.2], [-2.38, -2.83, 40.16], [4.37, -14.32, 38.58], [-3.0, -2.22, 38.54], [-4.26, -3.37, 38.11], [-1.6, -2.38, 37.35], [4.48, -13.29, 37.06], [-0.66, -0.86, 36.85], [6.26, -13.23, 36.57], [3.67, -14.19, 35.78], [6.83, -11.93, 35.38], [0.28, -1.3, 35.33], [7.03, -12.79, 33.76], [-0.35, -0.69, 33.71], [-1.6, -1.84, 33.29], [-3.74, -3.62, 32.52], [2.33, -14.53, 32.24], [-2.81, -2.1, 32.03], [4.12, -14.47, 31.74], [6.32, -12.66, 30.96], [4.68, -13.17, 30.55], [-1.86, -2.54, 30.5], [4.89, -14.04, 28.93], [-2.5, -1.95, 28.89], [-3.85, -3.03, 28.53], [-1.14, -2.12, 27.65], [5.0, -13.0, 27.45], [-0.09, -0.64, 27.16], [6.77, -12.97, 26.86], [4.22, -13.91, 26.1], [2.51, -14.21, 25.99], [-4.11, -3.78, 25.62], [1.08, -3.89, 43.36], [1.62, -5.46, 42.91], [0.59, -6.85, 42.94], [3.23, -5.78, 42.2], [1.3, -2.85, 41.92], [-0.66, -7.03, 41.66], [-1.7, -5.53, 41.39], [0.46, -3.59, 40.53], [-1.15, -4.22, 40.2], [0.29, -7.45, 40.16], [-0.96, -5.09, 38.58], [-0.33, -6.83, 38.54], [-1.59, -7.99, 38.11], [1.07, -7.0, 37.35], [-0.85, -4.06, 37.06], [2.01, -5.48, 36.85], [0.93, -3.99, 36.57], [-1.66, -4.95, 35.78], [1.49, -2.7, 35.38], [2.95, -5.91, 35.33], [1.69, -3.56, 33.76], [2.32, -5.3, 33.71], [1.06, -6.46, 33.29], [-1.08, -8.24, 32.52], [-3.0, -5.3, 32.24], [-0.14, -6.72, 32.03], [-1.22, -5.23, 31.74], [0.99, -3.42, 30.96], [-0.65, -3.94, 30.55], [0.78, -7.17, 30.48], [-0.39, -4.75, 28.89], [0.13, -6.53, 28.88], [-1.28, -7.51, 28.49], [1.55, -6.72, 27.69], [-0.45, -3.82, 27.3], [2.47, -5.17, 27.13], [1.28, -3.88, 26.48], [-1.36, -4.76, 26.07], [-2.97, -5.13, 25.33], [-1.22, -8.41, 25.76]], "relaxed_positions_A": [[1.7, -11.94, 7.04], [3.19, -11.08, 8.51], [0.01, -11.07, 8.43], [4.78, -10.16, 9.44], [1.62, -10.14, 9.57], [1.57, -12.02, 10.53], [3.22, -9.22, 10.52], [3.2, -9.24, 12.59], [1.6, -12.01, 12.59], [3.2, -9.24, 14.65], [1.6, -12.01, 14.65], [4.8, -8.31, 15.68], [3.2, -11.08, 15.68], [1.6, -10.16, 16.71], [4.8, -10.16, 16.71], [4.8, -10.16, 18.78], [1.6, -10.16, 18.78], [4.85, -10.12, 20.85], [1.6, -10.19, 20.86], [1.6, -11.98, 22.01], [3.2, -9.23, 21.82], [3.25, -11.07, 22.89], [4.75, -8.3, 22.96], [4.52, -10.54, 24.51], [0.1, -9.17, 7.04], [1.59, -8.31, 8.51], [-1.59, -8.3, 8.43], [3.18, -7.39, 9.44], [0.02, -7.37, 9.57], [-0.03, -9.25, 10.53], [1.62, -6.45, 10.52], [1.6, -6.47, 12.59], [0.0, -9.24, 12.59], [1.6, -6.47, 14.65], [0.0, -9.24, 14.65], [3.2, -5.54, 15.68], [1.6, -8.31, 15.68], [0.0, -7.39, 16.71], [3.2, -7.39, 16.71], [3.2, -7.39, 18.78], [0.0, -7.39, 18.78], [3.24, -7.39, 20.81], [-0.05, -7.38, 20.84], [0.03, -9.22, 21.9], [1.62, -6.46, 21.73], [1.63, -8.26, 22.85], [3.17, -5.59, 22.82], [3.07, -7.41, 24.36], [-1.5, -6.4, 7.04], [-0.01, -5.54, 8.51], [-3.19, -5.53, 8.43], [1.58, -4.62, 9.44], [-1.58, -4.6, 9.57], [-1.63, -6.48, 10.53], [0.02, -3.68, 10.52], [0.0, -3.69, 12.59], [-1.6, -6.47, 12.59], [0.0, -3.69, 14.65], [-1.6, -6.47, 14.65], [1.6, -2.77, 15.68], [0.0, -5.54, 15.68], [-1.6, -4.62, 16.71], [1.6, -4.62, 16.71], [1.6, -4.62, 18.78], [-1.6, -4.62, 18.78], [1.6, -4.51, 20.87], [-1.72, -4.68, 20.9], [-1.57, -6.53, 22.03], [-0.15, -3.79, 21.74], [0.04, -5.54, 22.81], [-2.9, -5.44, 23.62], [0.82, -5.36, 24.75], [-3.1, -3.63, 7.04], [-1.61, -2.77, 8.51], [3.21, -16.61, 8.43], [-0.02, -1.85, 9.44], [4.82, -15.68, 9.57], [-3.23, -3.71, 10.53], [6.42, -14.76, 10.52], [-1.6, -0.92, 12.59], [-3.2, -3.69, 12.59], [-1.6, -0.92, 14.65], [-3.2, -3.69, 14.65], [0.0, 0.0, 15.68], [-1.6, -2.77, 15.68], [-3.2, -1.85, 16.71], [0.0, -1.85, 16.71], [0.0, -1.85, 18.78], [-3.2, -1.85, 18.78], [0.08, -1.9, 20.88], [-3.21, -1.91, 20.83], [-3.25, -3.64, 22.02], [6.4, -14.77, 21.72], [-1.61, -2.77, 22.83], [7.92, -13.82, 22.84], [-0.9, -1.9, 24.57], [3.3, -14.71, 7.04], [4.79, -13.85, 8.51], [1.61, -13.84, 8.43], [6.38, -12.93, 9.44], [3.22, -12.91, 9.57], [3.17, -14.79, 10.53], [4.82, -11.99, 10.52], [4.8, -12.01, 12.59], [3.2, -14.78, 12.59], [4.8, -12.01, 14.65], [3.2, -14.78, 14.65], [6.4, -11.08, 15.68], [4.8, -13.85, 15.68], [3.2, -12.93, 16.71], [6.4, -12.93, 16.71], [6.4, -12.93, 18.78], [3.2, -12.93, 18.78], [6.42, -12.91, 20.79], [3.16, -12.91, 20.84], [3.24, -14.75, 21.86], [4.79, -12.0, 21.75], [4.86, -13.85, 22.82], [6.42, -11.15, 22.89], [6.28, -12.95, 24.29], [3.73, -8.51, 43.36], [4.26, -10.08, 42.91], [3.23, -11.47, 42.94], [5.88, -10.39, 42.2], [3.94, -7.47, 41.92], [1.98, -11.65, 41.66], [0.94, -10.15, 41.39], [3.1, -8.21, 40.53], [1.5, -8.84, 40.2], [2.93, -12.07, 40.16], [1.68, -9.71, 38.58], [2.31, -11.45, 38.54], [1.05, -12.61, 38.11], [3.71, -11.61, 37.35], [1.79, -8.67, 37.06], [4.65, -10.1, 36.85], [3.57, -8.61, 36.57], [0.98, -9.57, 35.78], [4.14, -7.31, 35.38], [5.59, -10.53, 35.33], [4.34, -8.17, 33.76], [4.96, -9.92, 33.71], [3.7, -11.08, 33.29], [1.57, -12.85, 32.52], [-0.36, -9.91, 32.24], [2.5, -11.34, 32.03], [1.43, -9.85, 31.74], [3.63, -8.04, 30.96], [1.99, -8.55, 30.55], [3.49, -11.75, 30.54], [2.2, -9.42, 28.95], [2.82, -11.17, 28.94], [1.51, -12.31, 28.7], [4.22, -11.34, 27.75], [2.38, -8.34, 27.47], [5.22, -9.82, 27.34], [4.18, -8.29, 27.1], [1.67, -9.35, 26.16], [-0.06, -9.62, 26.14], [1.38, -12.84, 25.84], [6.39, -13.12, 43.36], [-1.07, -0.84, 42.91], [-2.1, -2.23, 42.94], [0.54, -1.16, 42.2], [6.61, -12.08, 41.92], [-3.35, -2.42, 41.66], [3.6, -14.76, 41.39], [5.77, -12.83, 40.53], [4.16, -13.46, 40.2], [-2.4, -2.83, 40.16], [4.35, -14.32, 38.58], [-3.02, -2.22, 38.54], [-4.28, -3.37, 38.11], [-1.62, -2.38, 37.35], [4.46, -13.29, 37.06], [-0.68, -0.86, 36.85], [6.24, -13.23, 36.57], [3.65, -14.19, 35.78], [6.8, -11.93, 35.38], [0.26, -1.3, 35.33], [7.0, -12.79, 33.76], [-0.37, -0.69, 33.71], [-1.63, -1.84, 33.29], [-3.77, -3.62, 32.52], [2.31, -14.53, 32.24], [-2.83, -2.1, 32.03], [4.09, -14.47, 31.74], [6.3, -12.66, 30.96], [4.66, -13.17, 30.55], [-1.89, -2.54, 30.51], [4.88, -14.04, 28.94], [-2.52, -1.95, 28.89], [-3.88, -3.02, 28.57], [-1.14, -2.12, 27.68], [4.99, -13.0, 27.44], [-0.11, -0.63, 27.19], [6.75, -12.97, 26.9], [4.19, -13.93, 26.13], [2.48, -14.23, 25.95], [-4.09, -3.77, 25.67], [1.06, -3.89, 43.36], [1.6, -5.46, 42.91], [0.56, -6.85, 42.94], [3.21, -5.78, 42.2], [1.27, -2.85, 41.92], [-0.69, -7.03, 41.66], [-1.73, -5.53, 41.39], [0.44, -3.59, 40.53], [-1.17, -4.22, 40.2], [0.26, -7.45, 40.16], [-0.98, -5.09, 38.58], [-0.36, -6.83, 38.54], [-1.61, -7.99, 38.11], [1.05, -7.0, 37.35], [-0.87, -4.06, 37.06], [1.98, -5.48, 36.85], [0.91, -3.99, 36.57], [-1.69, -4.95, 35.78], [1.47, -2.7, 35.38], [2.92, -5.91, 35.33], [1.67, -3.56, 33.76], [2.3, -5.3, 33.71], [1.04, -6.46, 33.29], [-1.1, -8.23, 32.52], [-3.02, -5.3, 32.24], [-0.16, -6.72, 32.03], [-1.24, -5.23, 31.74], [0.97, -3.42, 30.96], [-0.68, -3.94, 30.55], [0.76, -7.17, 30.49], [-0.39, -4.74, 28.9], [0.12, -6.52, 28.88], [-1.31, -7.5, 28.57], [1.54, -6.71, 27.69], [-0.44, -3.8, 27.29], [2.48, -5.15, 27.16], [1.29, -3.86, 26.52], [-1.32, -4.78, 26.09], [-2.94, -5.12, 25.38], [-1.17, -8.31, 25.82]], "largest_force_eV_per_A": 0.06}, "notes_on_the_results": {"warnings": ["Alone, the slab of AgScO₂ has states deep in its gap, as a face that isn't fully reconstructed does. Its bare levels, the dipole and the work may therefore be far from a real surface's, and so may the line-up where the crystals hardly bond.", "The joined cell has rearranged, moving an atom of Ag in AgScO₂ by 1.9 Å, and another search could end elsewhere.", "Alone, the slab of AgScO₂ has rearranged, moving an atom of Ag by 1.8 Å. Its bare levels are that slab's, and the work is measured against it."]}, "run_times": ["structure search with the learned potential PET-MAD and D3 (240 atoms): 478 s on 16 vCPUs (Intel Xeon).", "r²SCAN+rVV10 potentials and edges of a bulk crystal in our DFT code, 2 runs (4 to 10 atoms): 5 s each on 16 vCPUs (AMD EPYC).", "HSE06 band edges of a bulk crystal in our DFT code, 2 runs (4 to 10 atoms): 9 to 33 s each on 16 vCPUs (AMD EPYC).", "r²SCAN+rVV10 relaxation of a slab in our DFT code, 3 runs (120 to 240 atoms): 128 to 1,911 s each on 16 vCPUs (AMD EPYC, Intel Xeon).", "r²SCAN+rVV10 single point of a slab in our DFT code, 3 runs (120 to 240 atoms): 66 to 551 s each on 16 vCPUs (AMD EPYC, Intel Xeon)."]}